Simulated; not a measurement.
{"formula": "SrZr3O4F6", "space_group": "Fm-3m", "property": "Bader charges", "method": {"name": "r²SCAN, with Bader's analysis of the density", "program": "our DFT code", "known_error": "In our tests on over 100 crystals, our DFT code's and VASP's mean charges of an element differed by 0.01 e in the median, and by about 0.3 e at most, in perchlorates, where our DFT code's match a calculation with all the electrons."}, "notes": ["A Bader charge is not an oxidation state: in a salt it's usually smaller, and in an alloy it also counts how the atoms share the space.", "Our own script averages the atoms' charges, and gives any maximum of the density on a bond between two like atoms of a non-metal or metalloid to those atoms.", "The remaining notes are on the crystal's structure and ground state.", "The gap in r²SCAN is typically 20 to 30% too narrow, by our tests."], "values": {"mean_charges_e": {"Sr": 1.72, "Zr": 2.77, "O": -1.32, "F": -0.79}, "mean_basin_volumes_Å3": {"Sr": 16.6, "Zr": 9.4, "O": 11.6, "F": 11.9}}, "structure": {"cell": {"a": 10.927}, "sites": [["Sr", "8c", 0.25, 0.25, 0.25], ["Zr", "24e", 0.278, 0, 0], ["O", "32f", 0.3839, 0.3839, 0.3839], ["F", "48h", 0, 0.1646, 0.1646]], "relaxed_in": "r²SCAN", "starting_structure": "a guess, made by putting other elements into another crystal's structure, and relaxing or resizing it with learned potentials"}, "ground_state": {"method": "r²SCAN", "program": "our DFT code", "energy_above_hull_meV_per_atom": 0, "magnetic_order": "none"}, "run_times": {"this_property": ["Our DFT code, r²SCAN single point with Bader charges (28 atoms, 5×5×5 k-mesh): 18 s on 4 vCPUs (AMD EPYC)."]}}